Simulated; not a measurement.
{"material": "Pnma SrCaSn(100) on P6₃/mmc GaS(0001)", "family": "junctions of semiconductors and insulators", "design": {"substrate": "GaS", "film": "SrCaSn", "fit": 1}, "method": "One abrupt interface between two stoichiometric slabs in vacuum, at 0 K, with the film strained to the substrate. Indices are on the axes of each space group's standard setting. Each crystal was relaxed beforehand in r²SCAN+rVV10 in VASP. The learned potential PET-MAD ranked its faces and endings, and with D3 chose the arrangement, and but for magnetic metals and some other magnets set the film's thinning and inner displacements and each slab's far face, which DFT holds as they are. r²SCAN+rVV10 in our DFT code (PAW, 480 eV, dipole correction) relaxed up to 6 Å on each side of the interface, and the same atoms of each slab alone, for up to three pairs of endings. The values are those of the pair with the highest work of separation less the cost of its two cuts, which is the potential's less what the bare slabs gain in DFT. Band edges are those of the unstrained bulk crystals in HSE06, plus any spin–orbit shift from r²SCAN in VASP, lined up by the atoms' potentials in each slab's middle, and followed to the interface along any field there.", "check_against_measurements": {"summary": "The valence offsets were compared with published measurements on 103 pairs, whatever face was measured, and the conduction offsets on 40, many of them derived from measured gaps. They were 0.91 and 0.93 eV off (root mean square). Half of the valence offsets were within 0.38 eV, but 19 missed by over 1 eV, and the worst by 3.9 eV. Sorted afterwards, those with a face that is said to be made neutral by a partly filled plane, or with a warning of a field, did no better than predicting no change, and those with a gap of over 6 eV were about 1.2 eV off. The work and the dipole are unchecked. About a fifth of the library was added after this comparison: most of its magnets, ordered alloys and semimetals, every crystal of over 24 atoms, and those with Pr, Nd or a noble gas.", "properties": {"valence offset": {"bar": "missed, with a mean error in a change of 0.92 eV, against a bar of 0.35 and 1.76 for predicting no change", "least_change_taken_as_resolved": "0.95 eV"}, "conduction offset": {"bar": "missed, with a mean error in a change of 0.70 eV, against a bar of 0.35 and 1.42 for predicting no change", "least_change_taken_as_resolved": "0.95 eV"}}}, "warnings": ["Nothing tests how far the two crystals would react in time, or whether this interface could be grown. Other faces, endings or oxygen contents can give very different values."], "caution": "Some of these results are doubtful; see the notes after them.", "substrate": {"formula": "GaS", "space_group": "P6_3/mmc", "lattice_lengths_A": [3.578, 3.578, 15.471], "face": "(0001)", "cells_in_the_ending": 1, "outer_planes_before_relaxing": "S, Ga at 1.1 Å", "on_the_relaxed_bare_face": "each element's outermost atom lies at a depth of 0.0 Å for S and 1.1 Å for Ga", "hse06_gap_eV": 2.28, "r2scan_rvv10_gap_without_spin_orbit_coupling_eV": 1.82, "spin_orbit_coupling_included": true, "bare_ionisation_energy_eV": 6.06, "bare_electron_affinity_eV": 3.79}, "film": {"formula": "SrCaSn", "space_group": "Pnma", "lattice_lengths_A": [8.417, 5.141, 9.607], "face": "(100)", "cells_in_the_ending": 1, "outer_planes_before_relaxing": "Sr, Ca at 1.1 Å, Sn₂ at 1.9 Å, Ca at 2.8 Å", "on_the_relaxed_bare_face": "each element's outermost atom lies at a depth of 0.0 Å for Sr, 0.7 Å for Ca and 1.2 Å for Sn", "note": "The lattice lengths are the unstrained crystal's, and the bare levels the strained film's.", "hse06_gap_eV": 0.62, "r2scan_rvv10_gap_without_spin_orbit_coupling_eV": 0.57, "spin_orbit_coupling_included": true, "bare_ionisation_energy_eV": 2.46, "bare_electron_affinity_eV": 1.85}, "fit": "2 cells of SrCaSn(100) on 9 of GaS(0001), with [010] along [11-20], in 99.8 Å² and 180 atoms; the film is strained by +4.4% and −3.2% in the plane and −0.2% along its normal", "values": {"valence_offset_eV": 1.98, "conduction_offset_eV": 0.32, "work_of_separation_J_per_m2": 0.41, "shortest_distance_across_A": 3.03, "interface_dipole_eV": -1.62, "alignment": "staggered (type II), with the lower conduction edge in GaS and the higher valence edge in SrCaSn"}, "standard_errors": {"valence_offset_eV": 0.2, "conduction_offset_eV": 0.2, "interface_dipole_eV": 0.2}, "definitions": {"valence_offset_eV": "The film's valence edge less the substrate's.", "conduction_offset_eV": "The film's conduction edge less the substrate's.", "work_of_separation_J_per_m2": "The energy to part the interface into two relaxed slabs, with the film still strained.", "shortest_distance_across_A": "The shortest distance between an atom of the substrate and one of the film.", "interface_dipole_eV": "How far joining raises the film's levels against the substrate's, from where a common vacuum level puts them.", "standard_errors": "Rough allowances for tied endings, a field in a slab, charge in r²SCAN's bands or a semimetal's gap on the k-mesh. They aren't statistical, and leave out the method's own error."}, "search": ["the learned potential PET-MAD, with D3's dispersion, relaxed 32 placings, and has a work of separation of 0.76 J/m² for this one", "GaS ends, before relaxing and in one cell of its face, in S, Ga at 1.1 Å", "SrCaSn ends, before relaxing and in one cell of its face, in Sr, Ca at 1.1 Å, Sn₂ at 1.9 Å, Ca at 2.8 Å"], "other_endings": [], "bonding": "shortest distance across 3.03 Å (Sr–S, the film's atom first); contacts within 1.17 times their covalent radii and 0.7 Å of both atoms' shortest: Sr–S 6.0 per nm² at 3.03–3.37 Å, Ca–S 1.0 per nm² at 3.08 Å, Sr–Ga 1.0 per nm² at 3.65 Å", "structure": {"cell_A": [[10.735, 0.0, 0.0], [-5.368, 9.297, 0.0], [0.0, 0.0, 60.48]], "symbols": "S Ga Ga S S Ga Ga S S Ga Ga S S Ga Ga S S Ga Ga S S Ga Ga S S Ga Ga S S Ga Ga S S Ga Ga S S Ga Ga S S Ga Ga S S Ga Ga S S Ga Ga S S Ga Ga S S Ga Ga S S Ga Ga S S Ga Ga S S Ga Ga S S Ga Ga S S Ga Ga S S Ga Ga S S Ga Ga S S Ga Ga S S Ga Ga S S Ga Ga S S Ga Ga S S Ga Ga S Sr Ca Sn Sn Ca Sr Sr Ca Sn Sn Ca Sr Sr Ca Sn Sn Ca Sr Sr Ca Sn Sn Ca Sr Sr Ca Sn Sn Ca Sr Sr Ca Sn Sn Ca Sr Sr Ca Sn Sn Ca Sr Sr Ca Sn Sn Ca Sr Sr Ca Sn Sn Ca Sr Sr Ca Sn Sn Ca Sr Sr Ca Sn Sn Ca Sr Sr Ca Sn Sn Ca Sr", "substrate_atoms": 108, "positions_from_the_learned_potential_A": [[0.0, 2.07, 6.8], [1.79, 1.04, 7.88], [1.79, 1.03, 10.32], [0.0, 2.07, 11.4], [1.79, 1.03, 14.55], [0.0, 2.07, 15.62], [0.0, 2.07, 18.06], [1.79, 1.03, 19.13], [0.0, 2.07, 22.29], [1.78, 1.03, 23.35], [1.75, 1.0, 25.82], [-0.03, 2.08, 26.92], [-1.79, 5.17, 6.8], [-0.0, 4.13, 7.88], [0.0, 4.13, 10.32], [-1.79, 5.16, 11.4], [0.0, 4.13, 14.55], [-1.79, 5.16, 15.62], [-1.79, 5.16, 18.06], [0.0, 4.13, 19.13], [-1.79, 5.16, 22.29], [0.01, 4.13, 23.32], [0.04, 4.11, 25.76], [-1.78, 5.17, 26.81], [-3.58, 8.27, 6.8], [-1.79, 7.23, 7.88], [-1.79, 7.23, 10.32], [-3.58, 8.26, 11.4], [-1.79, 7.23, 14.55], [-3.58, 8.26, 15.62], [-3.58, 8.26, 18.06], [-1.79, 7.23, 19.13], [-3.58, 8.26, 22.29], [-1.79, 7.24, 23.34], [-1.78, 7.29, 25.8], [-3.55, 8.27, 27.0], [3.58, 2.07, 6.8], [5.37, 1.04, 7.88], [5.37, 1.03, 10.32], [3.58, 2.07, 11.4], [5.37, 1.03, 14.55], [3.58, 2.07, 15.62], [3.58, 2.07, 18.06], [5.37, 1.03, 19.13], [3.58, 2.07, 22.29], [5.38, 1.03, 23.35], [5.42, 1.0, 25.81], [3.59, 2.04, 26.85], [1.79, 5.17, 6.8], [3.58, 4.13, 7.88], [3.58, 4.13, 10.32], [1.79, 5.16, 11.4], [3.58, 4.13, 14.55], [1.79, 5.16, 15.62], [1.79, 5.16, 18.06], [3.58, 4.13, 19.13], [1.79, 5.16, 22.29], [3.58, 4.13, 23.3], [3.59, 4.15, 25.73], [1.81, 5.13, 26.94], [0.0, 8.27, 6.8], [1.79, 7.23, 7.88], [1.79, 7.23, 10.32], [0.0, 8.26, 11.4], [1.79, 7.23, 14.55], [0.0, 8.26, 15.62], [0.0, 8.26, 18.06], [1.79, 7.23, 19.13], [0.0, 8.26, 22.29], [1.79, 7.24, 23.36], [1.78, 7.23, 25.86], [-0.01, 8.27, 27.0], [7.16, 2.07, 6.8], [8.95, 1.04, 7.88], [8.95, 1.03, 10.32], [7.16, 2.07, 11.4], [8.95, 1.03, 14.55], [7.16, 2.07, 15.62], [7.16, 2.07, 18.06], [8.95, 1.03, 19.13], [7.16, 2.07, 22.29], [8.95, 1.03, 23.33], [8.95, 1.04, 25.77], [7.2, 2.08, 26.93], [5.37, 5.17, 6.8], [7.16, 4.13, 7.88], [7.16, 4.13, 10.32], [5.37, 5.16, 11.4], [7.16, 4.13, 14.55], [5.37, 5.16, 15.62], [5.37, 5.16, 18.06], [7.16, 4.13, 19.13], [5.37, 5.16, 22.29], [7.15, 4.13, 23.32], [7.14, 4.11, 25.76], [5.36, 5.13, 26.94], [3.58, 8.27, 6.8], [5.37, 7.23, 7.88], [5.37, 7.23, 10.32], [3.58, 8.26, 11.4], [5.37, 7.23, 14.55], [3.58, 8.26, 15.62], [3.58, 8.26, 18.06], [5.37, 7.23, 19.13], [3.58, 8.26, 22.29], [5.37, 7.23, 23.36], [5.39, 7.22, 25.86], [3.59, 8.29, 26.96], [0.91, 7.18, 53.68], [6.27, 1.73, 52.96], [-1.78, 9.08, 52.46], [6.27, 4.52, 51.72], [-1.78, 6.03, 51.21], [3.59, 2.49, 50.16], [0.9, 8.33, 49.8], [6.27, 4.72, 48.61], [-1.78, 6.36, 48.0], [6.27, 1.71, 47.7], [3.6, 0.07, 47.02], [3.59, 3.69, 45.9], [0.91, 7.13, 45.59], [6.28, 1.45, 44.48], [-1.76, 9.11, 43.79], [6.28, 4.46, 43.5], [-1.77, 6.1, 42.82], [3.6, 2.48, 41.7], [0.91, 8.34, 41.39], [6.28, 4.72, 40.28], [-1.78, 6.36, 39.6], [6.27, 1.71, 39.3], [3.6, 0.07, 38.62], [3.59, 3.69, 37.5], [0.91, 7.13, 37.2], [6.28, 1.45, 36.08], [-1.76, 9.11, 35.4], [6.28, 4.46, 35.1], [-1.77, 6.08, 34.46], [3.61, 2.4, 33.13], [0.89, 8.34, 32.83], [6.3, 4.81, 31.86], [-1.76, 6.39, 31.36], [6.28, 1.76, 30.85], [-1.77, 9.07, 29.68], [3.58, 3.8, 29.31], [6.27, 7.18, 53.68], [0.9, 1.73, 52.96], [3.59, 9.08, 52.46], [0.9, 4.52, 51.72], [3.59, 6.03, 51.21], [8.96, 2.49, 50.16], [-4.47, 8.33, 49.8], [0.9, 4.72, 48.61], [3.59, 6.36, 48.0], [0.91, 1.71, 47.7], [8.96, 0.07, 47.02], [-1.78, 3.69, 45.9], [6.28, 7.13, 45.59], [0.91, 1.45, 44.48], [3.6, 9.11, 43.79], [0.92, 4.46, 43.5], [3.59, 6.1, 42.82], [8.96, 2.48, 41.7], [-4.46, 8.34, 41.39], [0.91, 4.72, 40.28], [3.59, 6.36, 39.6], [0.91, 1.71, 39.3], [8.96, 0.07, 38.62], [-1.78, 3.69, 37.5], [6.28, 7.13, 37.2], [0.91, 1.45, 36.08], [3.6, 9.11, 35.4], [0.92, 4.46, 35.1], [3.6, 6.08, 34.5], [8.96, 2.4, 33.17], [-4.42, 8.34, 32.84], [0.91, 4.8, 31.87], [3.6, 6.37, 31.44], [0.93, 1.75, 30.85], [3.6, 9.04, 29.88], [-1.75, 3.58, 29.34]], "relaxed_positions_A": [[0.0, 2.07, 6.8], [1.79, 1.04, 7.88], [1.79, 1.03, 10.32], [0.0, 2.07, 11.4], [1.79, 1.03, 14.55], [0.0, 2.07, 15.62], [0.0, 2.07, 18.06], [1.79, 1.03, 19.13], [0.0, 2.07, 22.29], [1.78, 1.03, 23.36], [1.75, 1.0, 25.8], [-0.03, 2.08, 26.9], [-1.79, 5.17, 6.8], [-0.0, 4.13, 7.88], [0.0, 4.13, 10.32], [-1.79, 5.16, 11.4], [0.0, 4.13, 14.55], [-1.79, 5.16, 15.62], [-1.79, 5.16, 18.06], [0.0, 4.13, 19.13], [-1.79, 5.16, 22.29], [0.01, 4.13, 23.33], [0.02, 4.11, 25.74], [-1.79, 5.16, 26.79], [-3.58, 8.27, 6.8], [-1.79, 7.23, 7.88], [-1.79, 7.23, 10.32], [-3.58, 8.26, 11.4], [-1.79, 7.23, 14.55], [-3.58, 8.26, 15.62], [-3.58, 8.26, 18.06], [-1.79, 7.23, 19.13], [-3.58, 8.26, 22.29], [-1.78, 7.24, 23.35], [-1.77, 7.28, 25.78], [-3.55, 8.27, 26.96], [3.58, 2.07, 6.8], [5.37, 1.04, 7.88], [5.37, 1.03, 10.32], [3.58, 2.07, 11.4], [5.37, 1.03, 14.55], [3.58, 2.07, 15.62], [3.58, 2.07, 18.06], [5.37, 1.03, 19.13], [3.58, 2.07, 22.29], [5.38, 1.03, 23.36], [5.43, 0.99, 25.8], [3.59, 2.04, 26.82], [1.79, 5.17, 6.8], [3.58, 4.13, 7.88], [3.58, 4.13, 10.32], [1.79, 5.16, 11.4], [3.58, 4.13, 14.55], [1.79, 5.16, 15.62], [1.79, 5.16, 18.06], [3.58, 4.13, 19.13], [1.79, 5.16, 22.29], [3.58, 4.14, 23.32], [3.59, 4.15, 25.73], [1.8, 5.12, 26.9], [0.0, 8.27, 6.8], [1.79, 7.23, 7.88], [1.79, 7.23, 10.32], [0.0, 8.26, 11.4], [1.79, 7.23, 14.55], [0.0, 8.26, 15.62], [0.0, 8.26, 18.06], [1.79, 7.23, 19.13], [0.0, 8.26, 22.29], [1.8, 7.23, 23.38], [1.81, 7.21, 25.84], [-0.01, 8.26, 26.96], [7.16, 2.07, 6.8], [8.95, 1.04, 7.88], [8.95, 1.03, 10.32], [7.16, 2.07, 11.4], [8.95, 1.03, 14.55], [7.16, 2.07, 15.62], [7.16, 2.07, 18.06], [8.95, 1.03, 19.13], [7.16, 2.07, 22.29], [8.95, 1.02, 23.34], [8.95, 1.05, 25.75], [7.19, 2.08, 26.9], [5.37, 5.17, 6.8], [7.16, 4.13, 7.88], [7.16, 4.13, 10.32], [5.37, 5.16, 11.4], [7.16, 4.13, 14.55], [5.37, 5.16, 15.62], [5.37, 5.16, 18.06], [7.16, 4.13, 19.13], [5.37, 5.16, 22.29], [7.16, 4.13, 23.33], [7.14, 4.11, 25.74], [5.36, 5.13, 26.9], [3.58, 8.27, 6.8], [5.37, 7.23, 7.88], [5.37, 7.23, 10.32], [3.58, 8.26, 11.4], [5.37, 7.23, 14.55], [3.58, 8.26, 15.62], [3.58, 8.26, 18.06], [5.37, 7.23, 19.13], [3.58, 8.26, 22.29], [5.37, 7.23, 23.38], [5.39, 7.22, 25.84], [3.59, 8.3, 26.92], [0.91, 7.19, 53.65], [6.27, 1.73, 52.92], [-1.78, 9.09, 52.42], [6.27, 4.53, 51.69], [-1.78, 6.03, 51.17], [3.59, 2.49, 50.12], [0.9, 8.33, 49.76], [6.27, 4.72, 48.57], [-1.78, 6.36, 47.96], [6.28, 1.71, 47.66], [3.6, 0.07, 46.98], [3.59, 3.69, 45.87], [0.92, 7.13, 45.56], [6.28, 1.45, 44.44], [-1.76, 9.11, 43.76], [6.29, 4.46, 43.46], [-1.77, 6.1, 42.78], [3.6, 2.48, 41.66], [0.91, 8.34, 41.36], [6.28, 4.72, 40.24], [-1.78, 6.36, 39.56], [6.28, 1.71, 39.26], [3.6, 0.07, 38.58], [3.59, 3.69, 37.47], [0.92, 7.13, 37.16], [6.28, 1.45, 36.04], [-1.76, 9.11, 35.36], [6.29, 4.46, 35.06], [-1.77, 6.09, 34.43], [3.6, 2.44, 33.18], [0.89, 8.33, 32.85], [6.29, 4.78, 31.83], [-1.77, 6.32, 31.29], [6.27, 1.72, 30.73], [-1.76, 9.08, 29.79], [3.58, 3.72, 29.35], [6.28, 7.19, 53.65], [0.9, 1.73, 52.92], [3.59, 9.09, 52.42], [0.9, 4.53, 51.69], [3.59, 6.03, 51.17], [8.96, 2.49, 50.12], [-4.46, 8.33, 49.76], [0.91, 4.72, 48.57], [3.59, 6.36, 47.96], [0.91, 1.71, 47.66], [8.97, 0.07, 46.98], [-1.78, 3.69, 45.87], [6.28, 7.13, 45.56], [0.91, 1.45, 44.44], [3.6, 9.11, 43.76], [0.92, 4.46, 43.46], [3.6, 6.1, 42.78], [8.97, 2.48, 41.66], [-4.46, 8.34, 41.36], [0.91, 4.72, 40.24], [3.59, 6.36, 39.56], [0.91, 1.71, 39.26], [8.97, 0.07, 38.58], [-1.78, 3.69, 37.47], [6.28, 7.13, 37.16], [0.91, 1.45, 36.04], [3.6, 9.11, 35.36], [0.92, 4.46, 35.06], [3.6, 6.1, 34.46], [8.97, 2.43, 33.2], [-4.43, 8.33, 32.85], [0.9, 4.78, 31.84], [3.6, 6.32, 31.37], [0.93, 1.72, 30.74], [3.61, 9.02, 29.92], [-1.76, 3.54, 29.36]], "largest_force_eV_per_A": 0.019}, "notes_on_the_results": {"warnings": ["In r²SCAN's narrower gaps the two crystals' bands overlap, so charge that passes between them may make the offsets too small."]}, "run_times": ["structure search with the learned potential PET-MAD and D3 (180 atoms): 206 s on 16 vCPUs (AMD EPYC).", "r²SCAN+rVV10 potentials and edges of a bulk crystal in our DFT code, 2 runs (8 to 12 atoms): 5 to 11 s each on 16 vCPUs (AMD EPYC).", "HSE06 band edges of a bulk crystal in our DFT code, 2 runs (8 to 12 atoms): 5 to 14 s each on 16 vCPUs (AMD EPYC).", "r²SCAN+rVV10 relaxation of a slab in our DFT code, 3 runs (72 to 180 atoms): 26 to 782 s each on 16 vCPUs (AMD EPYC, Intel Xeon).", "r²SCAN+rVV10 single point of a slab in our DFT code, 3 runs (72 to 180 atoms): 24 to 240 s each on 16 vCPUs (AMD EPYC, Intel Xeon)."]}